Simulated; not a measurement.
{"property": "nucleation of a metal on a surface: a small cluster, flat against heaped", "metal": "Al", "atoms": 3, "substrate": "monolayer 1T-HfS₂", "series": ["Al clusters on monolayer 1T-HfS₂, by the number of atoms", "Clusters of 3 atoms on monolayer 1T-HfS₂, by the metal", "Clusters of 3 Al atoms, by the substrate"], "slab": "It's one free-standing layer. Its cell has 48 atoms.", "method": "Plane-wave PAW DFT, with a dipole correction, a 2×2 k-mesh and 0.03 eV of Gaussian smearing, from which the energies are extrapolated to none. r²SCAN+rVV10 (cutoff 450 eV) chose the structures. PBEsol (420 eV) and rev-vdW-DF2 (420 eV) relaxed those again wherever they give a value, with no wider search. Each of these has its own lattice constant. In the DFT code each final energy had a search for lower electronic states with collinear spins, which doesn't try every magnetic order. There is no spin–orbit, zero-point or thermal term, and no vibrations were calculated. The free atom is in each method's lowest state, which needn't be the real atom's.", "search": "The learned potentials PET-MAD-S v1.6.0 and PET-OMat-S v1.0.0 (with D3) and a third one relaxed 370 random, grown and altered starts, and any that split or came within 4.3 Å of its periodic image was dropped. r²SCAN+rVV10 at 450 eV on a 1×1 k-mesh shifted off Γ began to relax 17 of their low structures, and went on with 7, of which 2 had the full settings. A potential also chose some of the relaxations' steps, but every structure here ends on DFT's own forces (at most 0.06 eV/Å, or 0.08 in the other relaxed methods).", "definitions": "A cluster is heaped if an atom sits on top of others, or stands over 1.2 Å above one and clearly further from the slab, so an upright one counts. Any other is called flat, and can be tilted, puckered or even three-dimensional. Either may be a saddle. One under which a bond of the slab has parted counts apart, as reacted. Reactions, alloying and defects weren't searched for. But for their difference, the energies are of the lower of flat and heaped, and a positive binding is a gain.", "known_errors": "This method missed our own marks against measurements. In r²SCAN+rVV10, dimers' binding on metals had a median error of 47% (0.09 eV; always guessing the measured median gives 34%), too strong in 6 of 14, with the right sign in 10 of 11 changes over 0.1 eV. Lone atoms' binding, nearly all on metals, had a median error of 26% (0.53 eV; always guessing the measured median gives 15%), too strong in 21 of 26, with the right sign in 48 of 62 changes over 0.1 eV. Whether the flat cluster of six is the lower gave the observed wetting in 50 of 59 pairs, and wrongly said 'wets' in 9 and 'does not wet' in 0, while guessing that metals alone are wetted gets 50. No nitride, silica or passivated face was among these. A search of twice the effort from another seed, on 25 random pairs of this sort, ended over 0.1 eV lower for 8 of 129 structures and as much higher for 1 (by at most 1.2 eV, or 11% of that one's binding against free atoms). It found 6 forms that the first hadn't, and missed 3. With a denser mesh (and a metal one layer thicker) or a wider sheet, the binding per atom of 12 clusters of four against free atoms moved by at most 0.09 eV (2%). Heaped less flat moved by at most 0.11 eV (10% of its mean size), but for one case whose new search missed the lowest heap, by 2.0 eV.", "doubts": ["Some of these results are doubtful; see the notes after them."], "note": "Its flat form's atoms differ in height by 1.1 Å, so that form isn't a level layer.", "energies_eV": {"heaped less flat, for the whole cluster (positive if flat is lower)": {"r²SCAN+rVV10": 0.33, "PBEsol": 0.39}, "binding per atom, against lone adatoms": {"r²SCAN+rVV10": 0.03, "PBEsol": -0.03, "rev-vdW-DF2": -0.09}, "binding of the last atom, against a lone adatom": {"r²SCAN+rVV10": 0.24, "PBEsol": 0.06}, "energy per atom over the bulk metal": {"r²SCAN+rVV10": 1.32, "PBEsol": 0.99, "rev-vdW-DF2": 0.9}, "binding per atom, against free atoms": {"r²SCAN+rVV10": 2.42, "PBEsol": 2.82, "rev-vdW-DF2": 2.45}}, "agreement_on_the_sign": {"heaped less flat, for the whole cluster (positive if flat is lower)": "all 2 methods agree", "binding per atom, against lone adatoms": "too close to tell, as a value is within 0.04 eV of zero"}, "changes_of_form": ["In rev-vdW-DF2 the heaped cluster fell apart.", "Of the heaped structures that r²SCAN+rVV10 followed, 6 became flat. So the one that is given may be barely stable, or a saddle."], "structures_in_r²SCAN+rVV10": {"surface_cell_ang": [[14.53, 0.0], [7.27, 12.59]], "flat": {"shape": "planar", "raised_atoms": 0, "distances_between_neighbours_ang": [2.68, 2.68, 3.4], "each_atom's_nearest_in_the_slab_ang": ["S 2.40, S 2.44, S 2.55", "S 2.40, S 2.44, S 2.55", "S 2.77"], "heights_over_the_clean_slab's_highest_atom_but_H_ang": [1.36, 1.36, 2.48], "largest_move_of_a_slab_atom_but_H_ang": 0.38, "bader_charge_e": 2.73, "atoms'_Hirshfeld_moments_muB": [0.0, 0.0, 0.0], "moment_of_the_cell_muB": 0.0, "work_function_eV": 4.49, "binding_within_the_cluster_lifted_off_and_frozen_eV": 3.84, "binding_of_that_frozen_cluster_to_the_slab_eV": 3.41, "distance_to_its_periodic_image_ang": 11.1, "atoms_from_its_middle_ang": ["Al -0.35 1.76 -0.37", "Al 1.35 -1.19 -0.37", "Al -1.00 -0.58 0.75"], "nearest_slab_atoms_ang": ["S 3.08 -0.30 -1.78", "S 1.28 2.82 -1.78", "S 1.37 -3.21 -1.73", "S -2.10 2.79 -1.73", "S -0.43 -0.25 -1.94", "Hf -0.44 1.88 -3.54", "Hf 1.41 -1.32 -3.54"]}, "heaped": {"shape": "planar", "raised_atoms": 1, "distances_between_neighbours_ang": [2.82, 2.82, 3.34], "each_atom's_nearest_in_the_slab_ang": ["S 2.42, S 2.44, S 2.51", "S 2.42, S 2.44, S 2.51", "S 3.91"], "heights_over_the_clean_slab's_highest_atom_but_H_ang": [1.34, 1.34, 3.31], "largest_move_of_a_slab_atom_but_H_ang": 0.38, "bader_charge_e": 2.65, "atoms'_Hirshfeld_moments_muB": [0.0, 0.0, 0.0], "moment_of_the_cell_muB": 0.0, "work_function_eV": 4.49, "binding_within_the_cluster_lifted_off_and_frozen_eV": 3.71, "binding_of_that_frozen_cluster_to_the_slab_eV": 3.21, "distance_to_its_periodic_image_ang": 11.2, "atoms_from_its_middle_ang": ["Al 0.51 -1.63 -0.66", "Al -1.16 1.26 -0.66", "Al 0.65 0.38 1.31"], "nearest_slab_atoms_ang": ["S 0.49 2.34 -2.06", "S 2.27 -0.74 -2.06", "S -2.92 2.31 -1.99", "S 0.54 -3.68 -1.99", "S -1.23 -0.71 -2.21", "Hf -1.25 1.40 -3.81", "Hf 0.59 -1.78 -3.81"]}}, "lone_adatom": {"binding_against_the_free_atom_eV": {"r²SCAN+rVV10": 2.38, "PBEsol": 2.85, "rev-vdW-DF2": 2.54}, "in_r²SCAN+rVV10": {"each_atom's_nearest_in_the_slab_ang": ["S 2.60, S 2.60, S 2.60"], "heights_over_the_clean_slab's_highest_atom_but_H_ang": [1.61], "largest_move_of_a_slab_atom_but_H_ang": 0.12, "bader_charge_e": 1.03, "atoms'_Hirshfeld_moments_muB": [0.0], "moment_of_the_cell_muB": 0.0, "work_function_eV": 4.88}}, "free_atom's_unpaired_electrons": {"r²SCAN+rVV10": 1.0, "PBEsol": 1.0, "rev-vdW-DF2": 1.0, "HSE06+D3(BJ)": 1.0}, "bulk_metal_cohesive_energy_eV": {"r²SCAN+rVV10": 3.74, "PBEsol": 3.81, "rev-vdW-DF2": 3.35}, "clean_slab_in_r²SCAN+rVV10": {"band_edges_from_the_vacuum_on_a_3x3_mesh_through_Gamma_eV": [-6.71, -5.08]}, "other_runs": "Those of the lone adatom, the clean slab and the other references are in this pair's record of two atoms, and each smaller cluster's in its own.", "notes_on_the_results": {"doubts": ["The program questioned the state or energy of the lone adatom in HSE06+D3(BJ) (excitonic_instability), the flat cluster of 2 in HSE06+D3(BJ) (excitonic_instability) and the heaped cluster of 2 in HSE06+D3(BJ) (excitonic_instability)."]}, "run_times": ["relaxations with a learned potential, and not DFT, 4 runs (51 atoms): 1 to 12 s each on one shared H100.", "search for a cluster's structures on the learned potential PET-MAD-S v1.6.0 (51 atoms): 140 s on 8 vCPUs (AMD EPYC).", "search for a cluster's structures on the learned potential PET-OMat-S v1.0.0 (51 atoms): 142 s on 8 vCPUs (AMD EPYC).", "r²SCAN+rVV10 points of a first look at a cluster, in the DFT code, 7 runs (51 atoms): 11 to 18 s each on one H100.", "r²SCAN+rVV10 points of a first look at a cluster (first steps chosen on PET-MAD-S v1.6.0, corrected to them), in the DFT code, 6 runs (51 atoms): 18 to 33 s each on one H100.", "r²SCAN+rVV10 points of a first look at a cluster (first steps chosen on PET-OMat-S v1.0.0, corrected to them), in the DFT code, 4 runs (51 atoms): 18 to 26 s each on one H100.", "r²SCAN+rVV10 points that relax a cluster (first steps chosen on PET-MAD-S v1.6.0, corrected to them), in the DFT code, 3 runs (51 atoms): 18 to 32 s each on one H100.", "r²SCAN+rVV10 points that relax a cluster (first steps chosen on PET-OMat-S v1.0.0, corrected to them), in the DFT code, 2 runs (51 atoms): 19 to 21 s each on one H100.", "r²SCAN+rVV10 points that relax a cluster, with the search for lower states (first steps chosen on PET-MAD-S v1.6.0, corrected to them), in the DFT code (51 atoms): 30 s on one H100.", "r²SCAN+rVV10 points that relax a cluster, with the search for lower states (first steps chosen on PET-OMat-S v1.0.0, corrected to them), in the DFT code (51 atoms): 29 s on one H100.", "PBEsol points that relax a cluster, with the search for lower states (first steps chosen on PET-MAD-S v1.6.0, corrected to them), in the DFT code (51 atoms): 21 s on one H100.", "rev-vdW-DF2 points that relax a cluster, with the search for lower states (first steps chosen on PET-MAD-S v1.6.0, corrected to them), in the DFT code (51 atoms): 25 s on one H100.", "r²SCAN+rVV10 single points of a cluster lifted off its slab, with the search for lower states, in the DFT code, 2 runs (3 atoms): 12 to 21 s each on one H100.", "PBEsol points that relax a cluster, with the search for lower states (first steps chosen on PET-OMat-S v1.0.0, corrected to them), in the DFT code (51 atoms): 23 s on one H100.", "rev-vdW-DF2 points that relax a cluster, with the search for lower states (first steps chosen on PET-OMat-S v1.0.0, corrected to them), in the DFT code (51 atoms): 42 s on one H100."]}